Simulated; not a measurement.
{"material": "Fm-3m InTe(111) on R-3m Bi₂Te₃(0001)", "family": "metals on semiconductors and insulators", "design": {"substrate": "Bi2Te3", "film": "InTe", "fit": 1}, "method": "One abrupt interface between two stoichiometric slabs in vacuum, at 0 K, with the film strained to the substrate. Indices are on the axes of each space group's standard setting. Each crystal was relaxed beforehand in r²SCAN+rVV10 in VASP. The learned potential PET-MAD ranked its faces and endings, and with D3 chose the arrangement, and but for magnetic metals and some other magnets set the film's thinning and inner displacements and each slab's far face, which DFT holds as they are. r²SCAN+rVV10 in our DFT code (PAW, 480 eV, dipole correction) relaxed up to 6 Å on each side of the interface, and the same atoms of each slab alone, for up to three pairs of endings. The values are those of the pair with the highest work of separation less the cost of its two cuts, which is the potential's less what the bare slabs gain in DFT. Band edges are those of the unstrained bulk crystals in HSE06, plus any spin–orbit shift, lined up by the atoms' potentials in each slab's middle, and followed to the interface along any field there. The spin–orbit shifts of Bi₂Te₃ are HSE06's own, on that build. They're how far the whole zone's edges move, against the mean potential, when the coupling is turned on.", "check_against_measurements": {"summary": "The barriers were compared with published measurements on 249 pairs, whatever face was measured and with a pair's two barriers related by its measured gap, and were 0.45 eV off for electrons and 0.53 for holes (root mean square), with the largest misses on wide gaps. Their differences between two substrates under one metal beat predicting none, though for electrons only narrowly without the gaps of over 5 eV, but those between two metals on one substrate didn't: they were 0.44 eV off against 0.38, though 70% of those measured at 0.2 eV or more had the right sign. The works were compared with those of 62 pairs, mostly from liquid drops on ceramics or glass and then raised by 28% (the median by which the solid metals' calculated surface energies exceed their liquids' measured surface tensions), and were 0.76 J/m² too high on average, most of all on nitrides, SiC and diamond, and their differences were worse than predicting none (1.04 against 0.54 J/m²). The dipole is unchecked. Where two metals' barriers were calculated to differ by 0.65 eV or more, the measured difference was typically a third of that, so a ranking of metals is the calculation's, and may not hold in real contacts. The 25 electron barriers that were calculated at 0.6 eV or less, with 1.5 eV or more for holes, were 0.5 eV too low on average. About a fifth of the library was added after this comparison: most of its magnets, ordered alloys and semimetals, every crystal of over 24 atoms, and those with Pr, Nd or a noble gas. Eleven electron barriers with those metals, seven of them Cr's, were then 0.77 eV off, or 0.43 without Cr on BN, which was 2.2 eV too low. Three more were stopped unfinished.", "properties": {"electron barrier": {"bar": "missed, with an error in a change of substrate of 0.63 eV, against a bar of 0.40 and 1.31 for predicting no change", "least_change_taken_as_resolved": "0.65 eV"}, "hole barrier": {"bar": "missed, with an error in a change of substrate of 0.80 eV, against a bar of 0.40 and 1.71 for predicting no change", "least_change_taken_as_resolved": "0.8 eV"}}, "failed": {"a barrier's change between two metals on one substrate": "an error of 0.44 eV, against a bar of 0.40 and 0.38 for predicting no change", "work of separation": "an error in a change of 1.04 J/m², against a bar of 0.45 and 0.54 for predicting no change"}}, "known_limit": "Against measurements of liquid metals on crystals with a gap, this method's works of separation did worse than predicting no change. They are those of ideal, clean faces, and can be many times the measured ones, above all on diamond, SiC and nitrides. Our DFT code often warns that a k-mesh, which is shifted off Γ, lacks the crystal's symmetry. For 107 bulk crystals with that warning, the HSE06 gaps were within 0.1 eV of VASP's. Its effect on the slabs is untested.", "warnings": ["Nothing tests how far the two crystals would react in time, or whether this interface could be grown. Other faces, endings or oxygen contents can give very different values."], "caution": "Some of these results are doubtful; see the notes after them.", "substrate": {"formula": "Bi2Te3", "space_group": "R-3m", "lattice_lengths_A": [4.393, 4.393, 31.582], "face": "(0001)", "cells_in_the_ending": 1, "outer_planes_before_relaxing": "Te, Bi at 1.7 Å", "on_the_relaxed_bare_face": "each element's outermost atom lies at a depth of 0.0 Å for Te and 1.7 Å for Bi", "hse06_gap_eV": 0.08, "r2scan_rvv10_gap_without_spin_orbit_coupling_eV": 0.72, "spin_orbit_coupling_included": true, "bare_ionisation_energy_eV": 5.3, "bare_electron_affinity_eV": 5.21}, "film": {"formula": "InTe", "space_group": "Fm-3m", "lattice_lengths_A": [6.197, 6.197, 6.197], "face": "(111)", "cells_in_the_ending": 1, "outer_planes_before_relaxing": "In, Te at 1.8 Å", "on_the_relaxed_bare_face": "each element's outermost atom lies at a depth of 0.0 Å for In and 1.9 Å for Te", "note": "The lattice lengths are the unstrained crystal's, and the bare levels the strained film's.", "bare_work_function_eV": 4.1}, "fit": "1 cell of InTe(111) on 1 of Bi₂Te₃(0001), with [1-10] along [1-210], in 16.7 Å² and 23 atoms; the film is strained by +0.2% and +0.2% in the plane and −0.2% along its normal", "values": {"electron_barrier_eV": null, "hole_barrier_eV": null, "work_of_separation_J_per_m2": 0.55, "shortest_distance_across_A": 3.26, "interface_dipole_eV": null}, "standard_errors": {"electron_barrier_eV": null, "hole_barrier_eV": null, "interface_dipole_eV": null}, "definitions": {"electron_barrier_eV": "The substrate's conduction edge less the Fermi level.", "hole_barrier_eV": "The Fermi level less the substrate's valence edge.", "work_of_separation_J_per_m2": "The energy to part the interface into two relaxed slabs, with the film still strained.", "shortest_distance_across_A": "The shortest distance between an atom of the substrate and one of the film.", "interface_dipole_eV": "How far joining raises the film's levels against the substrate's, from where a common vacuum level puts them.", "standard_errors": "Rough allowances for tied endings, a field in a slab, charge in r²SCAN's bands or a semimetal's gap on the k-mesh. They aren't statistical, and leave out the method's own error."}, "search": ["the learned potential PET-MAD, with D3's dispersion, relaxed 32 placings of 2 pairs of endings, and has a work of separation of 0.59 J/m² for this one", "Bi₂Te₃ ends, before relaxing and in one cell of its face, in Te, Bi at 1.7 Å", "InTe ends, before relaxing and in one cell of its face, in In, Te at 1.8 Å"], "other_endings": null, "bonding": "shortest distance across 3.26 Å (In–Te, the film's atom first); contacts within 1.17 times their covalent radii and 0.7 Å of both atoms' shortest: In–Te 6.0 per nm² at 3.26 Å", "structure": {"cell_A": [[4.393, 0.0, 0.0], [-2.197, 3.805, 0.0], [0.0, 0.0, 57.6]], "symbols": "Te Bi Te Bi Te Te Bi Te Bi Te Te Bi Te Bi Te Te In Te In Te In Te In", "substrate_atoms": 15, "positions_from_the_learned_potential_A": [[0.01, 0.0, 7.27], [2.2, 1.27, 8.98], [0.0, 2.54, 11.04], [0.0, 0.0, 13.08], [2.2, 1.27, 14.8], [0.0, 2.54, 17.81], [2.2, 3.8, 19.53], [2.2, 1.27, 21.57], [0.0, 2.54, 23.61], [2.2, 3.8, 25.32], [2.2, 1.27, 28.34], [-0.0, 2.54, 30.06], [4.39, 0.0, 32.15], [2.19, 1.26, 34.12], [-0.01, 2.53, 35.9], [2.19, 1.24, 50.33], [2.19, 3.78, 48.95], [-0.0, 2.53, 46.86], [2.19, 1.26, 45.2], [2.19, 3.8, 43.41], [-0.0, 2.53, 41.63], [2.2, 1.26, 39.87], [2.2, 3.79, 38.03]], "relaxed_positions_A": [[0.01, 0.0, 7.27], [2.2, 1.27, 8.98], [0.0, 2.54, 11.04], [0.0, 0.0, 13.08], [2.2, 1.27, 14.8], [0.0, 2.54, 17.81], [2.2, 3.8, 19.53], [2.2, 1.27, 21.57], [0.0, 2.54, 23.61], [2.2, 3.8, 25.32], [2.2, 1.27, 28.34], [0.0, 2.54, 30.06], [4.41, -0.01, 32.12], [2.19, 1.27, 34.12], [-0.0, 2.54, 35.91], [2.18, 1.26, 50.37], [2.18, 3.79, 49.0], [-0.02, 2.54, 46.9], [2.18, 1.27, 45.24], [2.18, 3.81, 43.46], [-0.02, 2.54, 41.61], [2.17, 1.28, 39.84], [2.2, 3.8, 37.99]], "largest_force_eV_per_A": 0.026}, "notes_on_the_results": {"warnings": ["Spin–orbit coupling may close or invert Bi₂Te₃'s gap, so its edges may be out by a few tenths of an eV.", "The Fermi level has reached r²SCAN's own conduction band, whose carriers hold it back, so the barriers are less sure. The edges are read just behind the relaxed atoms.", "The comparison with measurements had no search of the whole zone, and took every spin–orbit shift from r²SCAN, so it doesn't test how the edges of Bi₂Te₃ are found here."], "why_null": "Values of electron_barrier_eV, hole_barrier_eV, interface_dipole_eV and other_endings that aren't known to be sound are left out."}, "run_times": ["structure search with the learned potential PET-MAD and D3 (23 atoms): 69 s on 16 vCPUs (AMD EPYC).", "r²SCAN+rVV10 potentials and edges of a bulk crystal in our DFT code (5 atoms): 7 s on 16 vCPUs (AMD EPYC).", "HSE06 band edges of a bulk crystal in our DFT code (5 atoms): 10 s on 16 vCPUs (AMD EPYC).", "r²SCAN+rVV10 relaxation of a slab in our DFT code, 5 runs (8 to 23 atoms): 14 to 75 s each on 16 vCPUs (Intel Xeon).", "r²SCAN+rVV10 single point of a slab in our DFT code, 5 runs (8 to 23 atoms): 15 to 81 s each on 16 vCPUs (AMD EPYC, Intel Xeon).", "HSE06 band edges of Bi₂Te₃, at listed points and over the zone, in our DFT code (5 atoms): 14 s on 16 vCPUs (AMD EPYC).", "HSE06 band edges of Bi₂Te₃ over the zone, without and with spin–orbit coupling, each started from r²SCAN, in our DFT code (5 atoms): 174 s on 16 vCPUs (Intel Xeon)."]}